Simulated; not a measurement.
{"series": "Reactions with SiH2Cl2 in the gas: exchange of ligands, by its Si–Cl, at a precursor's Br", "what_changes": "the precursor, which may be a fragment of one or the product of its earlier exchanges, and may never have been made", "about": "These values are gathered from the members' own records, and the series may have further members that aren't given here. A pair of members is compared in the methods that have both. The methods disagree on it if two put it in opposite orders, each by more than any stated margin, and it's otherwise too close to tell if one is within that margin. Signs are counted likewise. A percentage is null where the mean size is within the margin. Agreement between methods doesn't show that they're right.", "quantities": [{"quantity": "the reaction's enthalpy at 298 K, in kJ/mol", "methods_and_checks": ["Single points in def2-TZVPD in PySCF, on ωB97X-D3(BJ) structures (or in a few cases ωB97X-V's) that the learned potential OrbMol-v2 proposed, with harmonic thermal terms. Each is one reaction of free molecules in the gas, which was listed by rule, and the pair may react faster in another way. Against measurements on small molecules, ωB97M-V missed three of our five marks. Its reaction enthalpies are off by 7 kJ/mol on average (8%) in 27 cases with no transition metal, which passed, and by 20 (24%) in 14 with one, which missed. Its 16 rates of abstraction are off threefold on average, which passed. Its 12 other rates are off twentyfold, and their changes between like cases by 106%, which missed. The worst are its only two of transition metals: Ti(NMe2)4 with NH3 is ten million times too slow, for no known reason, and Fe(CO)4 with H2, which changes spin, 20,000 times too fast. Its 20 activation energies are off by 7 kJ/mol (42%), which missed. In that order CCSD(T), which lacks that Ti case, is off by 6%, 16%, elevenfold, eightfold and 21%. Four more cases have no calculated rate. Nearly all the rates are of silanes and germanes, and none is of Mo, W, Ru, Rh or Ir, nor of an exchange between centres, a silylation, an addition to an oxo or a transfer of O."], "members": [{"member": "BBr3 + SiH2Cl2 → BBr2Cl + SiH2BrCl", "ωB97M-V": -6.3, "PW6B95-D3(BJ)": -6.2, "PBE0-D3(BJ)": -6.7, "r²SCAN-D4": -5.8}, {"member": "MoBr4 + SiH2Cl2 → MoBr3Cl + SiH2BrCl (MoBr4 as a triplet) (MoBr3Cl as a triplet)", "ωB97M-V": 11.6, "PW6B95-D3(BJ)": 13.4, "PBE0-D3(BJ)": 11.8, "r²SCAN-D4": 11.9}, {"member": "MoO2Br2 + SiH2Cl2 → MoO2BrCl + SiH2BrCl", "ωB97M-V": 9.5, "PW6B95-D3(BJ)": 10.7, "PBE0-D3(BJ)": 9.3, "r²SCAN-D4": 9.4}, {"member": "NbBr5 + SiH2Cl2 → NbBr4Cl + SiH2BrCl", "ωB97M-V": 3.9, "PW6B95-D3(BJ)": 6.8, "PBE0-D3(BJ)": 5.3, "r²SCAN-D4": 4.3}, {"member": "ScBr3 + SiH2Cl2 → ScBr2Cl + SiH2BrCl", "ωB97M-V": 5.5, "PW6B95-D3(BJ)": 6.1, "PBE0-D3(BJ)": 5.2, "r²SCAN-D4": 6.1}, {"member": "SiBr4 + SiH2Cl2 → SiBr3Cl + SiH2BrCl", "ωB97M-V": -0.7, "PW6B95-D3(BJ)": 0.1, "PBE0-D3(BJ)": -0.4, "r²SCAN-D4": -0.9}, {"member": "TaBr5 + SiH2Cl2 → TaBr4Cl + SiH2BrCl", "ωB97M-V": 1.0, "PW6B95-D3(BJ)": 3.6, "PBE0-D3(BJ)": 2.1, "r²SCAN-D4": 1.2}, {"member": "TiBr4 + SiH2Cl2 → TiBr3Cl + SiH2BrCl", "ωB97M-V": 4.6, "PW6B95-D3(BJ)": 6.6, "PBE0-D3(BJ)": 5.0, "r²SCAN-D4": 5.6}, {"member": "WBr5 + SiH2Cl2 → WBr4Cl + SiH2BrCl", "note": "Its own record has doubts.", "ωB97M-V": 4.4, "PW6B95-D3(BJ)": 7.1, "PBE0-D3(BJ)": 5.3, "r²SCAN-D4": 4.4}], "agreement": {"margin": 4.0, "all methods": {"on_each_member's_sign": {"agree": 6, "disagree": 0, "too_close_to_tell": 3}, "on_each_pair's_order": {"agree": 20, "disagree": 0, "too_close_to_tell": 16}}, "PW6B95-D3(BJ) against ωB97M-V": {"on_each_member's_sign": {"agree": 6, "disagree": 0, "too_close_to_tell": 3}, "on_each_pair's_order": {"agree": 21, "disagree": 0, "too_close_to_tell": 15}, "mean_difference": 1.63, "mean_absolute_difference_as_percent_of_the_mean_size": 30.9, "mean_absolute_difference_in_changes_between_members_as_percent_of_their_mean_size": 19.6}, "PBE0-D3(BJ) against ωB97M-V": {"on_each_member's_sign": {"agree": 6, "disagree": 0, "too_close_to_tell": 3}, "on_each_pair's_order": {"agree": 21, "disagree": 0, "too_close_to_tell": 15}, "mean_difference": 0.378, "mean_absolute_difference_as_percent_of_the_mean_size": 10.9, "mean_absolute_difference_in_changes_between_members_as_percent_of_their_mean_size": 12.3}, "r²SCAN-D4 against ωB97M-V": {"on_each_member's_sign": {"agree": 6, "disagree": 0, "too_close_to_tell": 3}, "on_each_pair's_order": {"agree": 23, "disagree": 0, "too_close_to_tell": 13}, "mean_difference": 0.3, "mean_absolute_difference_as_percent_of_the_mean_size": 6.9, "mean_absolute_difference_in_changes_between_members_as_percent_of_their_mean_size": 7.2}}}, {"quantity": "the enthalpy of the fastest path's highest saddle over the free reactants at 298 K, in kJ/mol", "methods_and_checks": ["Single points in def2-TZVPD in PySCF, on ωB97X-D3(BJ) structures (or in a few cases ωB97X-V's) that the learned potential OrbMol-v2 proposed, with harmonic thermal terms. Each is one reaction of free molecules in the gas, which was listed by rule, and the pair may react faster in another way. Against measurements on small molecules, ωB97M-V missed three of our five marks. Its reaction enthalpies are off by 7 kJ/mol on average (8%) in 27 cases with no transition metal, which passed, and by 20 (24%) in 14 with one, which missed. Its 16 rates of abstraction are off threefold on average, which passed. Its 12 other rates are off twentyfold, and their changes between like cases by 106%, which missed. The worst are its only two of transition metals: Ti(NMe2)4 with NH3 is ten million times too slow, for no known reason, and Fe(CO)4 with H2, which changes spin, 20,000 times too fast. Its 20 activation energies are off by 7 kJ/mol (42%), which missed. In that order CCSD(T), which lacks that Ti case, is off by 6%, 16%, elevenfold, eightfold and 21%. Four more cases have no calculated rate. Nearly all the rates are of silanes and germanes, and none is of Mo, W, Ru, Rh or Ir, nor of an exchange between centres, a silylation, an addition to an oxo or a transfer of O."], "members": [{"member": "BBr3 + SiH2Cl2 → BBr2Cl + SiH2BrCl", "ωB97M-V": 104.5, "PW6B95-D3(BJ)": 101.7, "PBE0-D3(BJ)": 94.1, "r²SCAN-D4": 106.1}, {"member": "MoBr4 + SiH2Cl2 → MoBr3Cl + SiH2BrCl (MoBr4 as a triplet) (MoBr3Cl as a triplet)", "ωB97M-V": 77.8, "PW6B95-D3(BJ)": 71.7, "PBE0-D3(BJ)": 68.7, "r²SCAN-D4": 79.0}, {"member": "MoO2Br2 + SiH2Cl2 → MoO2BrCl + SiH2BrCl", "ωB97M-V": 102.9, "PW6B95-D3(BJ)": 98.1, "PBE0-D3(BJ)": 96.0, "r²SCAN-D4": 103.9}, {"member": "NbBr5 + SiH2Cl2 → NbBr4Cl + SiH2BrCl", "ωB97M-V": 68.1, "PW6B95-D3(BJ)": 59.2, "PBE0-D3(BJ)": 62.1, "r²SCAN-D4": 71.9}, {"member": "ScBr3 + SiH2Cl2 → ScBr2Cl + SiH2BrCl", "ωB97M-V": 11.6, "PW6B95-D3(BJ)": 6.4, "PBE0-D3(BJ)": 4.1, "r²SCAN-D4": 8.7}, {"member": "SiBr4 + SiH2Cl2 → SiBr3Cl + SiH2BrCl", "ωB97M-V": 181.6, "PW6B95-D3(BJ)": 171.2, "PBE0-D3(BJ)": 168.7, "r²SCAN-D4": 179.1}, {"member": "TaBr5 + SiH2Cl2 → TaBr4Cl + SiH2BrCl", "ωB97M-V": 62.8, "PW6B95-D3(BJ)": 54.7, "PBE0-D3(BJ)": 57.3, "r²SCAN-D4": 66.9}, {"member": "TiBr4 + SiH2Cl2 → TiBr3Cl + SiH2BrCl", "ωB97M-V": 104.1, "PW6B95-D3(BJ)": 92.9, "PBE0-D3(BJ)": 92.4, "r²SCAN-D4": 101.6}, {"member": "WBr5 + SiH2Cl2 → WBr4Cl + SiH2BrCl", "note": "Its own record has doubts.", "ωB97M-V": 63.9, "PW6B95-D3(BJ)": 52.4, "PBE0-D3(BJ)": 53.4, "r²SCAN-D4": 61.5}], "agreement": {"margin": 4.0, "all methods": {"on_each_member's_sign": {"agree": 9, "disagree": 0}, "on_each_pair's_order": {"agree": 32, "disagree": 0, "too_close_to_tell": 4}}, "PW6B95-D3(BJ) against ωB97M-V": {"on_each_member's_sign": {"agree": 9, "disagree": 0}, "on_each_pair's_order": {"agree": 32, "disagree": 0, "too_close_to_tell": 4}, "mean_difference": -7.67, "mean_absolute_difference_as_percent_of_the_mean_size": 8.9, "mean_absolute_difference_in_changes_between_members_as_percent_of_their_mean_size": 7.3}, "PBE0-D3(BJ) against ωB97M-V": {"on_each_member's_sign": {"agree": 9, "disagree": 0}, "on_each_pair's_order": {"agree": 32, "disagree": 0, "too_close_to_tell": 4}, "mean_difference": -8.94, "mean_absolute_difference_as_percent_of_the_mean_size": 10.4, "mean_absolute_difference_in_changes_between_members_as_percent_of_their_mean_size": 6.2}, "r²SCAN-D4 against ωB97M-V": {"on_each_member's_sign": {"agree": 9, "disagree": 0}, "on_each_pair's_order": {"agree": 32, "disagree": 0, "too_close_to_tell": 4}, "mean_difference": 0.156, "mean_absolute_difference_as_percent_of_the_mean_size": 2.8, "mean_absolute_difference_in_changes_between_members_as_percent_of_their_mean_size": 6.4}}}]}